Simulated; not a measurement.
{"formula": "Sc2SnAs", "space_group": "Cmcm", "property": "Bader charges", "method": {"name": "r²SCAN, with Bader's analysis of the density", "program": "our DFT code", "known_error": "In our tests on over 100 crystals, our DFT code's and VASP's mean charges of an element differed by 0.01 e in the median, and by about 0.3 e at most, in perchlorates, where our DFT code's match a calculation with all the electrons."}, "notes": ["Sites are numbered by element in the order of the structure's list, and are given only where an element's atoms differ by 0.05 e or more.", "A Bader charge is not an oxidation state: in a salt it's usually smaller, and in an alloy it also counts how the atoms share the space.", "Our own script averages the atoms' charges, and gives any maximum of the density on a bond between two like atoms of a non-metal or metalloid to those atoms.", "Electrons between the atoms, as in an electride, count as an atom's unless the density has a maximum there.", "The values leave out spin–orbit coupling."], "structure": {"cell": {"a": 4.074, "b": 21.795, "c": 4.018}, "sites": [["Sc", "4c", 0, 0.0673, 0.25], ["Sc", "4c", 0, 0.3099, 0.25], ["Sn", "4c", 0, 0.45, 0.25], ["As", "4c", 0, 0.1882, 0.25]], "relaxed_in": "r²SCAN", "starting_structure": "a guess, made by putting other elements into a known structure and scaling its cell"}, "values": {"mean_charges_e": {"Sc": 1.56, "Sn": -1.33, "As": -1.78}, "charges_of_unlike_sites_e": {"Sc1": 1.46, "Sc2": 1.66}, "mean_basin_volumes_Å3": {"Sc": 12.1, "Sn": 32.2, "As": 32.8}}, "ground_state": {"method": "r²SCAN", "program": "our DFT code", "energy_above_hull_meV_per_atom": 51, "magnetic_order": "none"}, "run_times": {"this_property": ["Our DFT code, r²SCAN single point with Bader charges (8 atoms, 528 k-points): 26 s on 4 vCPUs (AMD EPYC)."]}}